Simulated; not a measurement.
{"material": "Fm-3m LaTe(100) on P2₁3 RuSi(100)", "family": "metals on semiconductors and insulators", "design": {"substrate": "RuSi", "film": "LaTe", "fit": 1}, "method": "One abrupt interface between two stoichiometric slabs in vacuum, at 0 K, with the film strained to the substrate. Indices are on the axes of each space group's standard setting. Each crystal was relaxed beforehand in r²SCAN+rVV10 in VASP. The learned potential PET-MAD ranked its faces and endings, and with D3 chose the arrangement, and but for magnetic metals and some other magnets set the film's thinning and inner displacements and each slab's far face, which DFT holds as they are. r²SCAN+rVV10 in our DFT code (PAW, 480 eV, dipole correction) relaxed up to 6 Å on each side of the interface, and the same atoms of each slab alone, for up to three pairs of endings. The values are those of the pair with the highest work of separation less the cost of its two cuts, which is the potential's less what the bare slabs gain in DFT. Band edges are those of the unstrained bulk crystals in HSE06, plus any spin–orbit shift from r²SCAN in VASP, lined up by the atoms' potentials in each slab's middle, and followed to the interface along any field there.", "check_against_measurements": {"summary": "The barriers were compared with published measurements on 249 pairs, whatever face was measured and with a pair's two barriers related by its measured gap, and were 0.45 eV off for electrons and 0.53 for holes (root mean square), with the largest misses on wide gaps. Their differences between two substrates under one metal beat predicting none, though for electrons only narrowly without the gaps of over 5 eV, but those between two metals on one substrate didn't: they were 0.44 eV off against 0.38, though 70% of those measured at 0.2 eV or more had the right sign. The works were compared with those of 62 pairs, mostly from liquid drops on ceramics or glass and then raised by 28% (the median by which the solid metals' calculated surface energies exceed their liquids' measured surface tensions), and were 0.76 J/m² too high on average, most of all on nitrides, SiC and diamond, and their differences were worse than predicting none (1.04 against 0.54 J/m²). The dipole is unchecked. Where two metals' barriers were calculated to differ by 0.65 eV or more, the measured difference was typically a third of that, so a ranking of metals is the calculation's, and may not hold in real contacts. The 25 electron barriers that were calculated at 0.6 eV or less, with 1.5 eV or more for holes, were 0.5 eV too low on average. About a fifth of the library was added after this comparison: most of its magnets, ordered alloys and semimetals, every crystal of over 24 atoms, and those with Pr, Nd or a noble gas. Eleven electron barriers with those metals, seven of them Cr's, were then 0.77 eV off, or 0.43 without Cr on BN, which was 2.2 eV too low. Three more were stopped unfinished.", "properties": {"electron barrier": {"bar": "missed, with an error in a change of substrate of 0.63 eV, against a bar of 0.40 and 1.31 for predicting no change", "least_change_taken_as_resolved": "0.65 eV"}, "hole barrier": {"bar": "missed, with an error in a change of substrate of 0.80 eV, against a bar of 0.40 and 1.71 for predicting no change", "least_change_taken_as_resolved": "0.8 eV"}}, "failed": {"a barrier's change between two metals on one substrate": "an error of 0.44 eV, against a bar of 0.40 and 0.38 for predicting no change", "work of separation": "an error in a change of 1.04 J/m², against a bar of 0.45 and 0.54 for predicting no change"}}, "known_limit": "Against measurements of liquid metals on crystals with a gap, this method's works of separation did worse than predicting no change. They are those of ideal, clean faces, and can be many times the measured ones, above all on diamond, SiC and nitrides.", "warnings": ["Nothing tests how far the two crystals would react in time, or whether this interface could be grown. Other faces, endings or oxygen contents can give very different values."], "caution": "Some of these results are doubtful; see the notes after them.", "substrate": {"formula": "RuSi", "space_group": "P2_13", "lattice_lengths_A": [4.701, 4.701, 4.701], "face": "(100)", "cells_in_the_ending": 1, "outer_planes_before_relaxing": "RuSi, RuSi at 1.1 Å, RuSi at 2.4 Å", "on_the_relaxed_bare_face": "each element's outermost atom lies at a depth of 0.0 Å for Ru and 0.0 Å for Si", "hse06_gap_eV": 0.7, "r2scan_rvv10_gap_without_spin_orbit_coupling_eV": 0.3, "spin_orbit_coupling_included": true, "bare_ionisation_energy_eV": 4.97, "bare_electron_affinity_eV": 4.27}, "film": {"formula": "LaTe", "space_group": "Fm-3m", "lattice_lengths_A": [6.466, 6.466, 6.466], "face": "(100)", "cells_in_the_ending": 1, "outer_planes_before_relaxing": "LaTe, LaTe at 3.2 Å", "on_the_relaxed_bare_face": "each element's outermost atom lies at a depth of 0.0 Å for Te and 0.4 Å for La", "note": "The lattice lengths are the unstrained crystal's, and the bare levels the strained film's.", "bare_work_function_eV": 2.74}, "fit": "1 cell of LaTe(100) on 1 of RuSi(100), with [01-1] along [010], in 22.1 Å² and 48 atoms; the film is strained by +2.8% and +2.8% in the plane and −0.6% along its normal", "values": {"electron_barrier_eV": 0.44, "hole_barrier_eV": 0.26, "work_of_separation_J_per_m2": 2.64, "shortest_distance_across_A": 2.68, "interface_dipole_eV": -1.97}, "standard_errors": {"electron_barrier_eV": 0.2, "hole_barrier_eV": 0.2, "interface_dipole_eV": 0.2}, "definitions": {"electron_barrier_eV": "The substrate's conduction edge less the Fermi level.", "hole_barrier_eV": "The Fermi level less the substrate's valence edge.", "work_of_separation_J_per_m2": "The energy to part the interface into two relaxed slabs, with the film still strained.", "shortest_distance_across_A": "The shortest distance between an atom of the substrate and one of the film.", "interface_dipole_eV": "How far joining raises the film's levels against the substrate's, from where a common vacuum level puts them.", "standard_errors": "Rough allowances for tied endings, a field in a slab, charge in r²SCAN's bands or a semimetal's gap on the k-mesh. They aren't statistical, and leave out the method's own error."}, "search": ["the learned potential PET-MAD, with D3's dispersion, relaxed 32 placings, and has a work of separation of 2.65 J/m² for this one", "RuSi ends, before relaxing and in one cell of its face, in RuSi, RuSi at 1.1 Å, RuSi at 2.4 Å", "LaTe ends, before relaxing and in one cell of its face, in LaTe, LaTe at 3.2 Å"], "other_endings": [], "bonding": "shortest distance across 2.68 Å (Te–Ru, the film's atom first); contacts within 1.17 times their covalent radii and 0.7 Å of both atoms' shortest: Te–Ru 4.5 per nm² at 2.68 Å, La–Ru 9.0 per nm² at 3.03–3.32 Å, La–Si 18.1 per nm² at 3.21–3.68 Å", "structure": {"cell_A": [[4.701, 0.0, 0.0], [0.0, 4.701, 0.0], [0.0, 0.0, 48.0]], "symbols": "Ru Si Si Ru Ru Si Si Ru Ru Si Si Ru Ru Si Si Ru Ru Si Si Ru Ru Si Si Ru Ru Si Si Ru Ru Si Si Ru Ru Si Si Ru Ru Si Si Ru La Te La Te La Te La Te", "substrate_atoms": 40, "positions_from_the_learned_potential_A": [[0.49, 2.01, 6.88], [2.88, 2.8, 6.91], [0.42, 4.34, 7.61], [2.85, 0.48, 7.76], [1.84, 2.91, 9.1], [4.28, 1.94, 9.1], [1.95, 0.43, 9.98], [4.15, 4.15, 10.12], [0.55, 1.79, 11.34], [2.77, 2.77, 11.49], [0.41, 4.29, 12.31], [2.92, 0.56, 12.46], [1.79, 2.92, 13.68], [4.29, 1.94, 13.83], [1.94, 0.41, 14.66], [4.14, 4.14, 14.81], [0.56, 1.79, 16.03], [2.76, 2.76, 16.18], [0.41, 4.29, 17.01], [2.92, 0.56, 17.16], [1.79, 2.92, 18.38], [4.29, 1.94, 18.53], [1.94, 0.41, 19.36], [4.14, 4.14, 19.51], [0.56, 1.79, 20.73], [2.76, 2.76, 20.88], [0.41, 4.29, 21.71], [2.92, 0.56, 21.86], [1.79, 2.92, 23.08], [4.29, 1.94, 23.23], [1.93, 0.41, 24.05], [4.14, 4.14, 24.2], [0.56, 1.79, 25.43], [2.76, 2.77, 25.54], [0.38, 4.27, 26.43], [2.89, 0.57, 26.49], [1.78, 2.83, 27.78], [4.2, 1.99, 28.05], [1.75, 0.44, 28.54], [4.11, 4.36, 28.91], [4.19, 0.14, 40.75], [1.84, 2.49, 41.12], [1.83, 2.51, 37.82], [4.18, 0.16, 37.69], [4.18, 0.15, 34.6], [1.84, 2.5, 34.46], [1.81, 2.6, 30.76], [4.19, 0.16, 31.51]], "relaxed_positions_A": [[0.49, 2.01, 6.88], [2.88, 2.8, 6.91], [0.42, 4.34, 7.61], [2.85, 0.48, 7.76], [1.84, 2.91, 9.1], [4.28, 1.94, 9.1], [1.95, 0.43, 9.98], [4.15, 4.15, 10.12], [0.55, 1.79, 11.34], [2.77, 2.77, 11.49], [0.41, 4.29, 12.31], [2.92, 0.56, 12.46], [1.79, 2.92, 13.68], [4.29, 1.94, 13.83], [1.94, 0.41, 14.66], [4.14, 4.14, 14.81], [0.56, 1.79, 16.03], [2.76, 2.76, 16.18], [0.41, 4.29, 17.01], [2.92, 0.56, 17.16], [1.79, 2.92, 18.38], [4.29, 1.94, 18.53], [1.94, 0.41, 19.36], [4.14, 4.14, 19.51], [0.56, 1.79, 20.73], [2.76, 2.76, 20.88], [0.41, 4.29, 21.71], [2.92, 0.56, 21.86], [1.79, 2.92, 23.08], [4.29, 1.94, 23.23], [1.93, 0.41, 24.07], [4.14, 4.13, 24.2], [0.55, 1.78, 25.42], [2.75, 2.77, 25.56], [0.39, 4.27, 26.44], [2.9, 0.57, 26.5], [1.78, 2.83, 27.78], [4.22, 1.97, 28.09], [1.74, 0.44, 28.58], [4.09, 4.3, 28.91], [4.2, 0.18, 40.8], [1.85, 2.53, 41.17], [1.84, 2.54, 37.87], [4.19, 0.2, 37.75], [4.19, 0.18, 34.61], [1.84, 2.54, 34.51], [1.86, 2.74, 30.81], [4.22, 0.27, 31.5]], "largest_force_eV_per_A": 0.062}, "notes_on_the_results": {"warnings": ["Alone, the slab of RuSi has states deep in its gap, as a face that isn't fully reconstructed does. Its bare levels, the dipole and the work may therefore be far from a real surface's, and so may the line-up where the crystals hardly bond.", "The Fermi level has reached r²SCAN's own valence band, whose carriers hold it back, so the barriers are less sure. The edges are read just behind the relaxed atoms."]}, "run_times": ["structure search with the learned potential PET-MAD and D3 (48 atoms): 122 s on 16 vCPUs (AMD EPYC).", "r²SCAN+rVV10 potentials and edges of a bulk crystal in our DFT code (8 atoms): 6 s on 16 vCPUs (AMD EPYC).", "HSE06 band edges of a bulk crystal in our DFT code (8 atoms): 9 s on 16 vCPUs (AMD EPYC).", "r²SCAN+rVV10 relaxation of a slab in our DFT code, 3 runs (8 to 48 atoms): 31 to 120 s each on 16 vCPUs (AMD EPYC).", "r²SCAN+rVV10 single point of a slab in our DFT code, 3 runs (8 to 48 atoms): 12 to 179 s each on 16 vCPUs (AMD EPYC, Intel Xeon)."]}